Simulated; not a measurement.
{"subject": "Diffusion of H along the Σ7 (321)[-111] symmetric tilt boundary of Ir (fcc)", "series": ["Solutes and the host's own atoms diffusing along the Σ7 (321)[-111] symmetric tilt boundary of Ir (fcc), in which the moving element changes", "Diffusion of H along grain boundaries of Ir (fcc), in which the boundary changes", "Diffusion of H along the Σ7 (321)[-111] symmetric tilt boundary of metals, in which the host changes"], "method": "Plane-wave PAW r²SCAN, at a cutoff of 570 eV, with no spin–orbit coupling, zero-point energy, tunnelling or entropy. The periodic cell has 144 sites and one defect, 8.6 Å from its images. Its size is fixed, as are the atoms at its second boundary, 12.6 Å away. The perfect crystal's cell has 108 sites, and meshes that are about as dense. A learned potential proposed the defect's forms and the hops between them, some of several atoms at once, within about 4.5 Å of the boundary. An optimiser of ours then relaxed on r²SCAN's forces the forms that might be lowest, and the forms and saddles of the lowest routes, aiming at 0.03 eV/Å, on 5 k-points and with a Gaussian smearing of 0.25 eV. Those runs had no spin. Hops in which atoms pass from site to site in a ring round the cell were left out. Each relaxed hop was traced from end to end, in steps that move no atom by more than about 0.7 Å, so a short one may have no points but its ends and its top. No frequencies were calculated. Each energy is a single point on 29 k-points, with a search for lower electronic states, extrapolated from a smearing of 0.15 eV. There the program solves a few k-points and interpolates to the rest, and the search's trials take a coarser mesh. The other methods are such single points on r²SCAN's deciding structures, on 29 k-points, scaled to their own volume of Ir: PBEsol (480 eV, lengths × 0.9959) and RPBE (480 eV, lengths × 1.011). Lengths, charges and moments are r²SCAN's. A route is a chain of hops that carries H on without end, at least partly along the named direction, and its migration barrier is its highest point over that defect's lowest form. Each activation energy counts from the lowest state in its own cell, so where the boundary binds the mover it can have a higher one than the crystal and still carry more. An activation energy adds the cost of forming that defect from the lowest state of H in the same cell, with the host's atoms taken from or given to the perfect crystal. H was made to travel only as an interstitial.", "known_errors": "In random cases without a gap, a second search, twice as hard and on another potential, changed the easiest direction's value by 0.03 eV on average (2% of the mean value), and by over 0.1 eV in 4 of 32, and the other direction's by 0.02 eV on average (1% of the mean value), and by over 0.1 eV in 3 of 32. In tests, mostly of metals' grain boundaries, a new search in a cell of about twice the area changed the easiest direction's value by 0.15 eV on average (8% of the mean value), and by over 0.1 eV in 7 of 12, and the other direction's by 0.13 eV on average (6% of the mean value), and by over 0.1 eV in 3 of 11. One ordered boundary or interface at 0 K isn't a real one, which is more disordered and has many routes.", "lab_check": "This sort missed its lab check, of activation energies in metals. Differences between guests in one metal were off by 0.41 eV, or 148% of their measured size. Differences between metals' self-diffusion were off by 0.50 eV, or 54% of their measured size. Most guests' measurements are of the triple product, which includes segregation, and were compared with the route's top over the guest in the perfect crystal. The median of three of our higher-energy boundaries stood for a polycrystal. Each was taken in its easiest direction, though a real polycrystal needs the harder ones too.", "clean_boundary": {"method": "r²SCAN", "crystal": "fcc", "sigma": 7, "disorientation_deg": 38.21, "energy_J_m2": 1.521, "excess_volume_A": 0.28, "work_of_separation_J_m2": 4.77, "roomiest_hole_radius_A": 2.17, "roomiest_hole_radius_in_the_bulk_A": 1.92, "repeat_in_coincidence_cells": 1, "found_by": "A search of 1,725 trials on interatomic potentials, ranked by the learned PET-MAD, varied the grains' slide, the boundary's number of atoms and its repeat, at the crystal's composition. r²SCAN relaxed the lowest candidates, and this is the lowest of those that ended soundly, or the simplest that ties with it."}, "in_the_perfect_crystal": [{"defect": "H on a site", "searched": {"PET-MAD": {"starts": 5, "forms": 1}, "r²SCAN": {"forms": 1}}, "forms": [{"form": "A", "H": {"neighbours_A": {"Ir": [1.84, 1.84, 1.84]}, "next_atom_beyond_those_A": 2.98, "Voronoi_volume_A3": 12.5, "from_the_nearest_Ir_site_A": 1.27, "Bader_charge_e": -0.08}, "over_the_lowest_form_eV": {"r²SCAN": 0.0}}], "lowest_form_over_the_lowest_state_of_H_here_eV": {"r²SCAN": 0.68, "PBEsol": 0.99, "RPBE": 0.7}}, {"defect": "H as an interstitial", "searched": {"PET-MAD": {"starts": 23, "forms": 2, "paths": 8}, "r²SCAN": {"forms": 2, "paths": 1}}, "forms": [{"form": "A", "H": {"neighbours_A": {"Ir": [1.95, 1.96, 1.96, 1.98, 1.98, 1.98]}, "next_atom_beyond_those_A": 3.32, "Voronoi_volume_A3": 7.6, "Bader_charge_e": -0.02}, "over_the_lowest_form_eV": {"r²SCAN": 0.0}}, {"form": "B", "H": {"neighbours_A": {"Ir": [1.77, 1.77, 1.77, 1.77]}, "next_atom_beyond_those_A": 3.19, "Voronoi_volume_A3": 8.7, "Bader_charge_e": -0.19}, "over_the_lowest_form_eV": {"r²SCAN": 0.16}}], "lowest_form_over_the_lowest_state_of_H_here_eV": {"r²SCAN": 0.0, "PBEsol": 0.0, "RPBE": 0.0}, "main_hops": [{"hop": 1, "between_forms": ["A", "B"], "atoms_that_move_A": [["H", 1.65]], "H_at_the_top": {"neighbours_A": {"Ir": [1.69, 1.7, 1.7]}, "next_atom_beyond_those_A": 2.22, "Voronoi_volume_A3": 8.5, "Bader_charge_e": -0.14}, "top_over_its_two_ends_eV": {"r²SCAN": [0.3, 0.14]}, "top_over_the_lowest_form_eV": {"r²SCAN": 0.3}}], "lowest_route_in_any_direction": {"hops_in_a_repeat": 2, "repeat_A": 2.72, "highest_hop": 1, "migration_barrier_eV": {"r²SCAN": 0.3, "PBEsol": 0.43, "RPBE": 0.31}}}], "at_the_boundary": [{"defect": "H on a site", "searched": {"PET-MAD": {"starts": 24, "forms": 9}, "r²SCAN": {"forms": 4}}, "forms": [{"form": "A", "H": {"height_A": 0.14, "neighbours_A": {"Ir": [1.72, 1.73]}, "next_atom_beyond_those_A": 2.78, "Voronoi_volume_A3": 13.8, "from_the_nearest_Ir_site_A": 1.17, "Bader_charge_e": -0.08}, "over_the_lowest_form_eV": {"r²SCAN": 0.0}}], "lowest_form_over_the_lowest_state_of_H_here_eV": {"r²SCAN": 0.86, "PBEsol": 1.03, "RPBE": 0.8}}, {"defect": "H as an interstitial", "searched": {"PET-MAD": {"starts": 83, "forms": 20, "paths": 56}, "r²SCAN": {"forms": 4, "paths": 5, "further_tops_looked_at": 1}}, "forms": [{"form": "A", "H": {"height_A": 0.07, "neighbours_A": {"Ir": [1.72, 1.75]}, "next_atom_beyond_those_A": 2.31, "Voronoi_volume_A3": 10.2, "Bader_charge_e": -0.04}, "over_the_lowest_form_eV": {"r²SCAN": 0.0}}, {"form": "B", "H": {"height_A": 0.72, "neighbours_A": {"Ir": [1.79, 1.84, 1.95]}, "next_atom_beyond_those_A": 2.23, "Voronoi_volume_A3": 9.8, "Bader_charge_e": -0.03}, "over_the_lowest_form_eV": {"r²SCAN": 0.08}}, {"form": "C", "H": {"height_A": 1.19, "neighbours_A": {"Ir": [1.76, 1.84, 1.89]}, "next_atom_beyond_those_A": 2.29, "Voronoi_volume_A3": 9.9, "Bader_charge_e": -0.08}, "over_the_lowest_form_eV": {"r²SCAN": 0.1}}, {"form": "D", "H": {"height_A": 0.41, "neighbours_A": {"Ir": [1.81, 1.85, 2.0, 2.1]}, "next_atom_beyond_those_A": 2.63, "Voronoi_volume_A3": 9.8, "Bader_charge_e": -0.04}, "over_the_lowest_form_eV": {"r²SCAN": 0.21}}], "lowest_form_over_the_lowest_state_of_H_here_eV": {"r²SCAN": 0.0, "PBEsol": 0.0, "RPBE": 0.0}, "main_hops": [{"hop": 1, "between_forms": ["B", "A"], "atoms_that_move_A": [["H", 1.68]], "H_at_the_top": {"height_A": 0.32, "neighbours_A": {"Ir": [1.78, 1.86]}, "next_atom_beyond_those_A": 2.18, "Voronoi_volume_A3": 10.0, "Bader_charge_e": -0.03}, "top_over_its_two_ends_eV": {"r²SCAN": [0.07, 0.15]}, "top_over_the_lowest_form_eV": {"r²SCAN": 0.15}}, {"hop": 2, "between_forms": ["A", "B"], "atoms_that_move_A": [["H", 1.96]], "H_at_the_top": {"height_A": 0.6, "neighbours_A": {"Ir": [1.73, 1.73]}, "next_atom_beyond_those_A": 2.03, "Voronoi_volume_A3": 10.2, "Bader_charge_e": -0.06}, "top_over_its_two_ends_eV": {"r²SCAN": [0.21, 0.13]}, "top_over_the_lowest_form_eV": {"r²SCAN": 0.21}}, {"hop": 3, "between_forms": ["C", "A"], "atoms_that_move_A": [["H", 2.61]], "H_at_the_top": {"height_A": 0.22, "neighbours_A": {"Ir": [1.68, 1.72, 1.89]}, "next_atom_beyond_those_A": 2.77, "Voronoi_volume_A3": 11.4, "Bader_charge_e": -0.12}, "top_over_its_two_ends_eV": {"r²SCAN": [0.12, 0.22]}, "top_over_the_lowest_form_eV": {"r²SCAN": 0.22}}, {"hop": 4, "between_forms": ["C", "D"], "atoms_that_move_A": [["H", 1.31]], "H_at_the_top": {"height_A": 0.69, "neighbours_A": {"Ir": [1.73, 1.8]}, "next_atom_beyond_those_A": 2.28, "Voronoi_volume_A3": 9.9, "Bader_charge_e": -0.03}, "top_over_its_two_ends_eV": {"r²SCAN": [0.15, 0.04]}, "top_over_the_lowest_form_eV": {"r²SCAN": 0.25}}, {"hop": 5, "between_forms": ["A", "D"], "atoms_that_move_A": [["H", 2.88]], "H_at_the_top": {"height_A": 0.36, "neighbours_A": {"Ir": [1.76, 1.8, 1.86, 2.03]}, "next_atom_beyond_those_A": 2.56, "Voronoi_volume_A3": 9.3, "Bader_charge_e": -0.08}, "top_over_its_two_ends_eV": {"r²SCAN": [0.4, 0.2]}, "top_over_the_lowest_form_eV": {"r²SCAN": 0.4}}], "lowest_route_along_[-111]": {"hops_in_a_repeat": 4, "repeat_A": {"[-111]": 6.66, "[1-45]": 0.0}, "highest_hop": 2, "migration_barrier_eV": {"r²SCAN": 0.21, "PBEsol": 0.25, "RPBE": 0.21}}, "lowest_route_along_[1-45]": {"hops_in_a_repeat": 3, "repeat_A": {"[-111]": 2.22, "[1-45]": 4.15}, "highest_hop": 5, "migration_barrier_eV": {"r²SCAN": 0.4, "PBEsol": 0.43, "RPBE": 0.38}}}], "result": {"in the perfect crystal": {"carried_in_r²SCAN_by": "H as an interstitial", "activation_energy_eV": {"r²SCAN": 0.3, "PBEsol": 0.43, "RPBE": 0.31}}, "along [-111]": {"carried_in_r²SCAN_by": "H as an interstitial", "activation_energy_eV": {"r²SCAN": 0.21, "PBEsol": 0.25, "RPBE": 0.21}}, "along [1-45]": {"carried_in_r²SCAN_by": "H as an interstitial", "activation_energy_eV": {"r²SCAN": 0.4, "PBEsol": 0.43, "RPBE": 0.38}}, "segregation_energy_eV_negative_if_bound": {"r²SCAN": -0.75, "PBEsol": -0.71, "RPBE": -0.68}, "easiest_top_over_the_lowest_state_in_the_perfect_crystal_eV": {"r²SCAN": -0.54, "PBEsol": -0.46, "RPBE": -0.47}, "easiest_direction_less_the_perfect_crystal_eV": {"r²SCAN": -0.09, "PBEsol": -0.18, "RPBE": -0.1}, "agreement": "The methods agree on the sign. In r²SCAN, PBEsol and RPBE the activation energy is lower along the boundary. They span 0.09 eV, or 50% of the largest.", "with_the_segregation_energy_counted": {"about": "That difference plus the segregation energy is the change in the activation energy of the flux of H, while it's dilute and in equilibrium with the perfect crystal. A strongly bound one soon fills its sites, and then gains less.", "easiest_direction_less_the_perfect_crystal_eV": {"r²SCAN": -0.84, "PBEsol": -0.89, "RPBE": -0.78}, "agreement": "The methods agree on the sign. In r²SCAN, PBEsol and RPBE that flux has a lower activation energy along the boundary. They span 0.11 eV, or 12% of the largest."}, "log10_rates": {"about": "The common logarithm of (kT/h) exp(−E/kT), per second, with that activation energy as E. The prefactor is assumed, and entropies and correlation are left out, so it may be off by a few powers of ten.", "at_100_C": {"easiest direction": {"r²SCAN": 10.1, "PBEsol": 9.5, "RPBE": 10.1, "spread": 0.6}, "perfect crystal": {"r²SCAN": 8.8, "PBEsol": 7.1, "RPBE": 8.7, "spread": 1.7}}, "at_400_C": {"easiest direction": {"r²SCAN": 11.6, "PBEsol": 11.3, "RPBE": 11.6, "spread": 0.3}, "perfect crystal": {"r²SCAN": 10.9, "PBEsol": 9.9, "RPBE": 10.8, "spread": 1.0}}}}, "structures": {"of": "H as an interstitial, at the boundary, relaxed in r²SCAN", "cell_A": [[8.8796, -4.1531, 0.0], [2.2199, 8.3061, 0.0], [0.0, 0.0, 25.2326]], "boundary_at_z_A": 12.62, "symbols": "Ir Ir Ir Ir Ir Ir Ir Ir Ir Ir Ir Ir Ir Ir Ir Ir Ir Ir Ir Ir Ir Ir Ir Ir Ir Ir Ir Ir Ir Ir Ir Ir Ir Ir Ir Ir Ir Ir Ir Ir Ir Ir Ir Ir Ir Ir Ir Ir Ir Ir Ir Ir Ir Ir Ir Ir Ir Ir Ir Ir Ir Ir Ir Ir Ir Ir Ir Ir Ir Ir Ir Ir Ir Ir Ir Ir Ir Ir Ir Ir Ir Ir Ir Ir Ir Ir Ir Ir Ir Ir Ir Ir Ir Ir Ir Ir Ir Ir Ir Ir Ir Ir Ir Ir Ir Ir Ir Ir Ir Ir Ir Ir Ir Ir Ir Ir Ir Ir Ir Ir Ir Ir Ir Ir Ir Ir Ir Ir Ir Ir Ir Ir Ir Ir Ir Ir Ir Ir Ir Ir Ir Ir Ir Ir H", "lowest_form_A": [[1.6, 5.79, 0.54], [1.78, 3.28, 0.89], [-0.57, 4.53, 1.4], [-0.59, 1.93, 1.96], [0.52, 6.08, 23.27], [2.76, 4.53, 23.83], [-1.55, 3.28, 24.35], [0.5, 1.64, 24.7], [8.26, 5.79, 0.54], [8.44, 3.28, 0.89], [6.08, 4.53, 1.4], [6.07, 1.93, 1.96], [7.18, 6.08, 23.27], [9.41, 4.53, 23.83], [5.11, 3.28, 24.35], [7.15, 1.64, 24.7], [6.04, 9.94, 0.54], [6.22, 7.43, 0.89], [3.86, 8.68, 1.4], [3.85, 6.08, 1.96], [4.96, 10.23, 23.27], [7.19, 8.68, 23.83], [2.89, 7.43, 24.35], [4.93, 5.79, 24.7], [1.67, 7.57, 2.47], [1.66, 4.89, 2.97], [1.66, 2.22, 3.47], [-0.55, 3.71, 4.0], [3.88, 5.19, 4.5], [1.67, 6.67, 5.04], [1.67, 3.99, 5.54], [-0.57, 5.48, 6.03], [-0.55, 2.83, 6.58], [3.88, 4.31, 7.06], [1.66, 5.79, 7.57], [1.67, 3.12, 8.1], [-0.56, 4.6, 8.61], [-0.55, 1.94, 9.14], [1.66, 7.57, 9.63], [1.66, 4.89, 10.14], [1.69, 2.24, 10.65], [-0.54, 3.78, 11.21], [3.78, 5.04, 11.72], [1.72, 6.66, 12.07], [0.61, 2.54, 13.16], [0.46, 5.04, 13.52], [2.81, 3.77, 14.02], [2.81, 6.37, 14.57], [0.55, 0.74, 15.12], [0.57, 3.42, 15.6], [0.57, 6.09, 16.1], [2.78, 4.59, 16.62], [-1.66, 3.11, 17.13], [0.56, 1.64, 17.67], [0.56, 4.31, 18.17], [2.79, 2.82, 18.66], [2.77, 5.48, 19.2], [-1.66, 3.99, 19.69], [0.56, 2.52, 20.2], [0.56, 5.19, 20.73], [2.78, 3.71, 21.24], [2.77, 6.37, 21.76], [0.55, 0.73, 22.26], [0.56, 3.41, 22.76], [8.33, 7.57, 2.47], [8.32, 4.89, 2.98], [8.32, 2.22, 3.47], [6.11, 3.71, 4.0], [10.54, 5.19, 4.5], [8.33, 6.67, 5.04], [8.33, 4.0, 5.55], [6.09, 5.48, 6.03], [6.11, 2.82, 6.58], [10.54, 4.32, 7.06], [8.32, 5.79, 7.57], [8.32, 3.12, 8.1], [6.1, 4.6, 8.61], [6.11, 1.94, 9.14], [8.33, 7.58, 9.64], [8.32, 4.89, 10.14], [8.35, 2.23, 10.66], [6.13, 3.78, 11.21], [10.42, 5.04, 11.72], [8.38, 6.67, 12.08], [7.28, 2.52, 13.15], [7.12, 5.03, 13.52], [9.47, 3.77, 14.03], [9.47, 6.38, 14.58], [7.22, 0.74, 15.1], [7.24, 3.42, 15.6], [7.23, 6.08, 16.1], [9.44, 4.6, 16.62], [5.01, 3.11, 17.12], [7.22, 1.64, 17.67], [7.22, 4.31, 18.17], [9.45, 2.82, 18.66], [9.43, 5.48, 19.2], [5.0, 3.99, 19.69], [7.22, 2.51, 20.19], [7.22, 5.19, 20.73], [9.44, 3.71, 21.24], [9.43, 6.37, 21.76], [7.21, 0.73, 22.26], [7.22, 3.41, 22.76], [6.11, 11.72, 2.47], [6.1, 9.04, 2.97], [6.1, 6.37, 3.47], [3.89, 7.86, 4.0], [8.32, 9.34, 4.5], [6.11, 10.82, 5.04], [6.11, 8.15, 5.55], [3.87, 9.64, 6.03], [3.89, 6.98, 6.58], [8.32, 8.47, 7.06], [6.1, 9.95, 7.56], [6.11, 7.27, 8.1], [3.88, 8.75, 8.6], [3.89, 6.08, 9.13], [6.11, 11.73, 9.63], [6.1, 9.05, 10.14], [6.13, 6.38, 10.66], [3.92, 7.9, 11.17], [8.21, 9.19, 11.72], [6.17, 10.83, 12.07], [5.08, 6.66, 13.16], [4.94, 9.24, 13.59], [7.25, 7.93, 14.03], [7.26, 10.53, 14.57], [5.0, 4.89, 15.1], [5.01, 7.55, 15.61], [5.01, 10.24, 16.11], [7.22, 8.75, 16.62], [2.78, 7.26, 17.13], [4.99, 5.78, 17.67], [5.0, 8.46, 18.18], [7.23, 6.98, 18.66], [7.21, 9.63, 19.2], [2.78, 8.14, 19.69], [5.0, 6.67, 20.19], [5.0, 9.34, 20.73], [7.22, 7.86, 21.24], [7.21, 10.52, 21.76], [4.99, 4.88, 22.26], [5.0, 7.56, 22.76], [1.34, 0.32, 12.69]], "top_of_the_easiest_route_A": [[1.6, 5.79, 0.54], [1.78, 3.28, 0.89], [-0.57, 4.53, 1.4], [-0.59, 1.93, 1.96], [0.52, 6.08, 23.27], [2.76, 4.53, 23.83], [-1.55, 3.28, 24.35], [0.5, 1.64, 24.7], [8.26, 5.79, 0.54], [8.44, 3.28, 0.89], [6.08, 4.53, 1.4], [6.07, 1.93, 1.96], [7.18, 6.08, 23.27], [9.41, 4.53, 23.83], [5.11, 3.28, 24.35], [7.15, 1.64, 24.7], [6.04, 9.94, 0.54], [6.22, 7.43, 0.89], [3.86, 8.68, 1.4], [3.85, 6.08, 1.96], [4.96, 10.23, 23.27], [7.19, 8.68, 23.83], [2.89, 7.43, 24.35], [4.93, 5.79, 24.7], [1.67, 7.57, 2.47], [1.66, 4.88, 2.97], [1.65, 2.22, 3.46], [-0.55, 3.71, 3.99], [3.88, 5.19, 4.5], [1.67, 6.67, 5.04], [1.67, 3.99, 5.54], [-0.57, 5.48, 6.03], [-0.55, 2.82, 6.57], [3.88, 4.31, 7.05], [1.66, 5.79, 7.56], [1.67, 3.12, 8.09], [-0.56, 4.6, 8.61], [-0.55, 1.94, 9.13], [1.66, 7.56, 9.63], [1.66, 4.88, 10.14], [1.68, 2.25, 10.64], [-0.53, 3.77, 11.21], [3.79, 5.06, 11.71], [1.71, 6.67, 12.08], [0.62, 2.52, 13.16], [0.45, 5.03, 13.52], [2.81, 3.78, 14.02], [2.81, 6.39, 14.57], [0.56, 0.74, 15.11], [0.57, 3.42, 15.6], [0.57, 6.09, 16.1], [2.78, 4.6, 16.62], [-1.66, 3.12, 17.13], [0.55, 1.64, 17.67], [0.56, 4.32, 18.18], [2.79, 2.83, 18.67], [2.77, 5.48, 19.21], [-1.66, 4.0, 19.69], [0.56, 2.52, 20.2], [0.56, 5.19, 20.73], [2.78, 3.71, 21.25], [2.77, 6.37, 21.76], [0.55, 0.73, 22.26], [0.56, 3.41, 22.76], [8.33, 7.56, 2.47], [8.32, 4.88, 2.97], [8.32, 2.22, 3.47], [6.11, 3.71, 3.99], [10.54, 5.19, 4.5], [8.33, 6.67, 5.04], [8.33, 3.99, 5.54], [6.1, 5.48, 6.03], [6.11, 2.82, 6.57], [10.54, 4.31, 7.06], [8.32, 5.79, 7.57], [8.32, 3.11, 8.1], [6.1, 4.59, 8.61], [6.11, 1.93, 9.14], [8.33, 7.57, 9.64], [8.32, 4.89, 10.13], [8.35, 2.22, 10.66], [6.13, 3.78, 11.21], [10.44, 5.04, 11.72], [8.39, 6.67, 12.08], [7.28, 2.52, 13.16], [7.12, 5.04, 13.51], [9.47, 3.78, 14.03], [9.47, 6.38, 14.58], [7.22, 0.75, 15.1], [7.23, 3.42, 15.6], [7.23, 6.09, 16.1], [9.44, 4.6, 16.63], [5.01, 3.12, 17.13], [7.22, 1.64, 17.67], [7.22, 4.31, 18.17], [9.45, 2.83, 18.66], [9.43, 5.48, 19.2], [5.0, 3.99, 19.69], [7.22, 2.52, 20.2], [7.22, 5.19, 20.73], [9.44, 3.71, 21.24], [9.43, 6.37, 21.76], [7.21, 0.73, 22.26], [7.22, 3.41, 22.76], [6.11, 11.72, 2.47], [6.1, 9.04, 2.97], [6.1, 6.37, 3.47], [3.89, 7.86, 3.99], [8.32, 9.34, 4.5], [6.11, 10.82, 5.03], [6.11, 8.14, 5.54], [3.87, 9.63, 6.02], [3.89, 6.98, 6.57], [8.32, 8.46, 7.06], [6.1, 9.94, 7.56], [6.11, 7.26, 8.1], [3.88, 8.75, 8.59], [3.89, 6.07, 9.11], [6.11, 11.72, 9.62], [6.11, 9.05, 10.12], [6.13, 6.38, 10.66], [3.88, 7.83, 11.13], [8.22, 9.19, 11.72], [6.18, 10.84, 12.07], [5.07, 6.69, 13.17], [4.98, 9.28, 13.67], [7.26, 7.92, 14.03], [7.25, 10.54, 14.57], [5.0, 4.9, 15.1], [5.01, 7.55, 15.63], [5.0, 10.25, 16.14], [7.22, 8.75, 16.63], [2.78, 7.27, 17.13], [5.0, 5.78, 17.68], [5.0, 8.47, 18.18], [7.23, 6.98, 18.66], [7.21, 9.64, 19.2], [2.78, 8.15, 19.69], [5.0, 6.67, 20.2], [5.0, 9.35, 20.73], [7.22, 7.86, 21.24], [7.21, 10.52, 21.77], [4.99, 4.89, 22.26], [5.0, 7.56, 22.76], [2.28, 0.88, 12.01]]}, "run_times": ["search for forms and paths on the learned potential PET-MAD, 10 runs (108 to 145 atoms): 3 to 276 s each on 8 vCPUs (AMD EPYC, Intel Xeon).", "search for forms and paths on the learned potential PET-MAD (145 atoms): 798 s on 16 vCPUs (Intel Xeon).", "r²SCAN relaxations of forms, paths and saddles in the DFT code, 10 runs (144 to 145 atoms): 771 to 4,857 s each on 16 vCPUs (AMD EPYC, Intel Xeon).", "r²SCAN single point, with a search for lower electronic states, in the DFT code, 5 runs (108 to 144 atoms): 322 to 1,864 s each on 16 vCPUs (AMD EPYC, Intel Xeon, Intel Xeon 6975P-C).", "PBEsol stresses of the perfect crystal, for its lattice, in the DFT code (1 atoms): 5 s on 16 vCPUs (AMD EPYC).", "PBEsol single point, with a search for lower electronic states, in the DFT code, 2 runs (109 to 144 atoms): 153 to 871 s each on 16 vCPUs (Intel Xeon, Intel Xeon 6975P-C).", "RPBE stresses of the perfect crystal, for its lattice, in the DFT code (1 atoms): 5 s on 16 vCPUs (AMD EPYC).", "RPBE single point, with a search for lower electronic states, in the DFT code, 3 runs (109 to 144 atoms): 150 to 929 s each on 16 vCPUs (Intel Xeon, Intel Xeon 6975P-C).", "r²SCAN single point, with a search for lower electronic states, in the DFT code, 9 runs (145 atoms): 57 to 83 s each on one H100.", "PBEsol single point, with a search for lower electronic states, in the DFT code, 6 runs (108 to 145 atoms): 21 to 32 s each on one H100.", "RPBE single point, with a search for lower electronic states, in the DFT code, 5 runs (108 to 145 atoms): 25 to 39 s each on one H100.", "r²SCAN single point, with a search for lower electronic states, in the DFT code, 2 runs (108 to 144 atoms): 49 to 57 s each on one H200.", "r²SCAN relaxations of forms, paths and saddles in the DFT code, 4 runs (108 to 109 atoms): 270 to 556 s each on 8 vCPUs (AMD EPYC, Intel Xeon).", "PBEsol single point, with a search for lower electronic states, in the DFT code (108 atoms): 20 s on one H200.", "RPBE single point, with a search for lower electronic states, in the DFT code (108 atoms): 27 s on one H200."]}